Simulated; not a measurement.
{"film": "amorphous In–Ga–Zn oxide (In:Ga:Zn = 1:3:6)", "defect": "an added O₂ molecule", "method": "Plane-wave PAW DFT in our DFT code, at the one k-point (¼, ¼, ¼) and at the film's own fixed lattice. r²SCAN found the structures, with the middle of a smooth cutoff at 330 eV in the searches and then at 540 eV. HSE06, DD-PBE0 and HISS are single points at those structures, at 510 eV. DD-PBE0 has 1/ε∞ = 0.288 of exact exchange, by the film's calculated ε∞, and HISS is a double range-separated hybrid. An even number of electrons was relaxed without spin, and then tested for a lower magnetic state in r²SCAN, but not in the hybrids. \"HSE06, relaxed\" is no single point, but has each structure converged again in HSE06. At each charge DFT relaxed starting structures about the site. Where a first round of those gave a form of the wanted sort, with an even number of electrons, a learned potential proposed more. The lowest form of that sort was taken, which needn't be the lowest in the cell. Where hops were searched, it then settled, step by step, into any lower minimum that it reaches with its charge kept, either over less than 0.2 eV or, if that minimum is no hop away, by a way no higher than its lowest hop. The film wasn't annealed about it. The two added O stay bonded: as a molecule at 0, a superoxide at −1 and a peroxide at −2. Unlike other even forms, the molecule was relaxed with spin, as a triplet, and has to keep at least 1.4 of its spin of 2 on its own atoms. Two separate added O may lie lower, and so may the charge −4, as two oxide ions. The first starts lay within about 3.5 Å of the chosen O, and were followed wherever they relaxed to. No dispersion correction was added, which would lower a molecule's energy in the film. Its turning and rattling are treated as harmonic vibrations, which is crude in a wide void. A hop moves the defect by over 1.5 Å, or changes which anions are bonded to each other. It keeps its charge all the way, and in r²SCAN has a barrier back of at least 0.15 eV. Ways on which the charge leaves for a band weren't aimed at, and don't count. A hop may only cross the void that it's in, and leaving that can take several times as much, so the lowest doesn't show how mobile it is. It starts beside its cell's widest void, so the barriers to leaving that are probably higher than those between narrower places. Only the triplet's moves to other voids were aimed at, and at most sites only to those in which the molecule has at least 1.6 of its spin. That shuts out narrow voids, and any where it shares its spin with the film's O. A way counts if it keeps 1.4 at every minimum, though it may have less at a saddle. Splitting, or bonding to the film's O as a singlet, may be easier. A hop's barrier is r²SCAN's highest saddle over the start, with no zero-point energy or correction for images. Where it has several, those within 0.1 eV of that one were tested too, and some lower ones, as where its prefactor is large. Its rate adds the waiting time over any of them that lengthens the wait by a quarter or more in some method. An untested one may still be the slowest. A rate is along that one way, and counts no time in any minimum but the start. A hop's end may fall further. A single hop may be undone, so these aren't the activation energies of diffusion. Rates are from harmonic transition-state theory with quantum modes and no thermal expansion, times Skodje and Truhlar's tunnelling factor for a parabolic barrier. A prefactor is one saddle's rate divided by exp(−barrier/kT), so it includes the zero-point energy, which the barrier leaves out. Every method's rate has r²SCAN's prefactor, in which any other mode within 15 cm⁻¹ of zero counts as 15. A hop is a site's lowest of its sort in r²SCAN, even where the defect would sooner ionise. A site has no value where none of that sort was converged, and may have none where its search suggests a lower one, so those that have one needn't be typical. Nor has it one in a method in which the hop is shallow, with a filled level at its start or a counted saddle over the conduction edge or within 0.3 eV of it. Of a site's hops that end with the same sort of bonds among anions, only the lowest counts, and none does where a lower way was left unjoined. Two sites that lead to one form and hop count once. Each quantity is over the sites that have it in all the methods shown, if there are at least four, and a method that lacks over a fifth of its sites isn't shown. Any groups are by the metals about the defect's anion at the start.", "film's_making": "The film is modelled by 8 cubic, periodic and stoichiometric cells of 154 atoms, with no surface and no hydrogen of their own. A learned potential cooled each from a melt, at 10 K/ps from 1,900 to 700 K, at no pressure. r²SCAN relaxed the cells to zero pressure, though a cube keeps a shear stress of about 1 GPa, and aged them: it put a vacancy (neutral, and +2) or a proton at each O, or a hydride beside each metal atom, relaxed, undid that and relaxed again, and kept any form that was over 0.04 eV lower with no O–O or metal–metal bond. A wider search can still find lower ones. A sputtered or ALD film isn't made so, and its structure may differ.", "known_errors": {"hops": "At 14 sites of seven such defects in two compositions, r²SCAN's search was repeated with about twice the starts and paths. Two, of F and Cl in an O's place, found lower starts and hadn't ended. Of the others' 14 lowest barriers, eight stayed within 0.05 eV, and six fell, by 3 to 23%, so a lower hop is often missed. Converged again in cells four times as large, in r²SCAN at the lower cutoff, 13 barriers moved by 0.06 eV (root mean square; 4% of their mean), and one of them by about 20%. Another, which moves 26 atoms, didn't converge there. At the same structures, 94 r²SCAN barriers, none of them O₂'s, differed in VASP by 0.05 eV (root mean square; 4% of their mean), and the oxide ion's by 9%. Against the RPA at the same structures, 131 barriers of F, Cl, N₂ and the oxide ion differed by 8% in r²SCAN, 4% in HSE06, 5% in DD-PBE0 and 14% in HISS (root mean squares, over their mean of 1.3 eV). These defects' prefactors weren't tested, and nor was the harmonic approximation."}, "lab_check": {"hops": "We know of no measured barrier or rate that is surely this defect's, so these values are unchecked."}, "density_g/cm³": 5.44, "sites": "8 in 8 cells, each an O that was chosen beside its cell's widest void", "sites_at_which_a_hop_was_found,_by_charge": {"0": 4}, "the barrier of the lowest hop found at charge 0 (O₂ moves to another place), in eV": {"sites": 4, "mean": {"r²SCAN": 1.72, "HSE06": 1.88, "DD-PBE0": 1.88, "HISS": 1.89, "HSE06, relaxed": 1.84}, "standard_deviation": {"r²SCAN": 0.81, "HSE06": 0.91, "DD-PBE0": 0.92, "HISS": 0.95, "HSE06, relaxed": 0.88}, "least": {"r²SCAN": 0.63, "HSE06": 0.62, "DD-PBE0": 0.61, "HISS": 0.57, "HSE06, relaxed": 0.62}, "most": {"r²SCAN": 2.47, "HSE06": 2.7, "DD-PBE0": 2.74, "HISS": 2.82, "HSE06, relaxed": 2.59}, "note": "Those that have it needn't be typical. At 4 of them, in some method and with electrons at the conduction edge, the defect may sooner change its charge."}, "log10 of the rate per second of the lowest hop found at charge 0 (O₂ moves to another place), at 100 °C": {"sites": 4, "mean": {"r²SCAN": -12.3, "HSE06": -14.4, "DD-PBE0": -14.4, "HISS": -14.5, "HSE06, relaxed": -13.8}, "standard_deviation": {"r²SCAN": 11.5, "HSE06": 12.8, "DD-PBE0": 12.7, "HISS": 12.8, "HSE06, relaxed": 12.4}}, "log10 of the rate per second of the lowest hop found at charge 0 (O₂ moves to another place), at 250 °C": {"sites": 4, "mean": {"r²SCAN": -5.6, "HSE06": -7.0, "DD-PBE0": -7.1, "HISS": -7.2, "HSE06, relaxed": -6.7}, "standard_deviation": {"r²SCAN": 8.3, "HSE06": 9.3, "DD-PBE0": 9.2, "HISS": 9.2, "HSE06, relaxed": 9.0}}, "log10 of the rate per second of the lowest hop found at charge 0 (O₂ moves to another place), at 400 °C": {"sites": 4, "mean": {"r²SCAN": -1.9, "HSE06": -3.0, "DD-PBE0": -3.0, "HISS": -3.1, "HSE06, relaxed": -2.7}, "standard_deviation": {"r²SCAN": 6.7, "HSE06": 7.3, "DD-PBE0": 7.3, "HISS": 7.2, "HSE06, relaxed": 7.2}}}